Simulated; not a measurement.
{"subject": "Diffusion of In along the coincidence interface of Cu(111) with N-terminated TiN(111)", "series": ["Solutes and the host's own atoms diffusing along the coincidence interface of Cu(111) with N-terminated TiN(111), in which the moving element changes", "Diffusion of In along interfaces of Cu (fcc), in which the liner or cap changes"], "method": "Plane-wave PAW r²SCAN, at a cutoff of 510 eV, with no spin–orbit coupling, zero-point energy, tunnelling or entropy. The periodic cell has 147 sites and one defect, 8.8 Å from its images. Its size is fixed, as are the atoms at its second interface, 14.0 Å away through the Cu and 8.9 Å on the other side. The perfect crystal's cell has 108 sites, and meshes that are about as dense. A learned potential proposed the defect's forms and the hops between them, some of several atoms at once, from 4.5 Å into the Cu, where heights are negative, to 1.0 Å beyond the interface. The guest wasn't tried on the sites of the TiN or inside that, where it may lie lower. An optimiser of ours then relaxed on r²SCAN's forces the forms that might be lowest, and the forms and saddles of the lowest routes, aiming at 0.03 eV/Å, on 6 k-points and with a Gaussian smearing of 0.25 eV. Those runs had no spin. Hops in which atoms pass from site to site in a ring round the cell were left out. Each relaxed hop was traced from end to end, in steps that move no atom by more than about 1 Å, so a short one may have no points but its ends and its top. No frequencies were calculated. Each energy is a single point on 36 k-points, with a search for lower electronic states, extrapolated from a smearing of 0.15 eV. There the program solves a few k-points and interpolates to the rest, and the search's trials take a coarser mesh. The other methods are such single points on r²SCAN's deciding structures, on 36 k-points, scaled to their own volume of Cu: PBEsol (480 eV, lengths × 0.9964) and RPBE (480 eV, lengths × 1.0269). Lengths, charges and moments are r²SCAN's. A route is a chain of hops that carries In on without end, at least partly along the named direction, and its migration barrier is its highest point over that defect's lowest form. A guest and its vacancy or extra atom travel together, within about half the cell's width, so routes on which they part are left out. Each activation energy counts from the lowest state in its own cell, so where the interface binds the mover it can have a higher one than the crystal and still carry more. An activation energy adds the cost of forming that defect from the lowest state of In in the same cell, with the host's atoms taken from or given to the perfect crystal.", "known_errors": "In random cases without a gap, a second search, twice as hard and on another potential, changed the easiest direction's value by 0.03 eV on average (2% of the mean value), and by over 0.1 eV in 4 of 32, and the other direction's by 0.02 eV on average (1% of the mean value), and by over 0.1 eV in 3 of 32. In tests, mostly of metals' grain boundaries, a new search in a cell of about twice the area changed the easiest direction's value by 0.15 eV on average (8% of the mean value), and by over 0.1 eV in 7 of 12, and the other direction's by 0.13 eV on average (6% of the mean value), and by over 0.1 eV in 3 of 11. One ordered boundary or interface at 0 K isn't a real one, which is more disordered and has many routes.", "lab_check": "This sort missed its lab check, of activation energies along wires' interfaces. Differences between liners or caps were off by 0.39 eV, or 128% of their measured size. Real liners and caps are often amorphous, and ours are crystals.", "clean_interface": {"method": "r²SCAN", "surface_cells_of_wire_and_partner": [4, 3], "angle_between_their_shortest_lattice_vectors_deg": 30.0, "wire_strain_percent": 0, "partner_principal_strains_percent": [-2.4, -2.4], "wire_thickness_A": 14.0, "partner_thickness_A": 8.9, "wire_atoms_in_a_full_layer": 12, "wire_atoms_added_at_the_interface": 0, "wires_outer_layers": [{"atoms": 12, "spacing_from_the_partners_first_layer_A": 1.69}], "pairs_across_the_interface": {"Cu-N": {"shortest_A": 1.9, "within_2.44_A": {"pairs_per_nm2": 31.6, "mean_A": 2.13}}, "Cu-Ti": {"shortest_A": 2.81, "within_3.5_A": {"pairs_per_nm2": 27.1, "mean_A": 3.06}}}, "work_of_separation_J_m2": 2.07, "work_of_parting_one_layer_within_the_wire_J_m2": 3.47, "found_by": "learned potentials' searches over translations and the number of the wire's atoms, with the lowest forms relaxed in r²SCAN. The orientation and termination were chosen, and the interface was kept sharp."}, "in_the_perfect_crystal": [{"defect": "In on a site", "searched": {"PET-MAD": {"starts": 5, "forms": 1}, "r²SCAN": {"forms": 1}}, "forms": [{"form": "A", "In": {"neighbours_A": {"Cu": [2.61, 2.61, 2.61, 2.61, 2.62, 2.62, 2.62, 2.62, 2.62, 2.62, 2.62, 2.62]}, "next_atom_beyond_those_A": 3.58, "Voronoi_volume_A3": 12.7, "from_the_nearest_Cu_site_A": 0.0, "Bader_charge_e": 0.41}, "over_the_lowest_form_eV": {"r²SCAN": 0.0}}], "lowest_form_over_the_lowest_state_of_In_here_eV": {"r²SCAN": 0.0, "PBEsol": 0.0, "RPBE": 0.0}}, {"defect": "In in place of Cu, with one Cu vacancy", "searched": {"PET-MAD": {"starts": 20, "forms": 5, "paths": 9}, "r²SCAN": {"forms": 2, "paths": 2, "further_tops_looked_at": 1}}, "forms": [{"form": "A", "In": {"neighbours_A": {"Cu": [2.56, 2.56, 2.56, 2.56, 2.61, 2.61, 2.69, 2.69, 2.69, 2.69, 2.76]}, "next_atom_beyond_those_A": 3.38, "Voronoi_volume_A3": 14.1, "from_the_nearest_Cu_site_A": 0.22, "Bader_charge_e": 0.43}, "emptiest_Cu_site_before_it_was_emptied": {"neighbours_A": {"Cu": [2.53, 2.53, 2.53, 2.53, 2.53, 2.53, 2.53, 2.53, 2.53, 2.53, 2.53, 2.53]}, "next_atom_beyond_those_A": 3.58, "Voronoi_volume_A3": 11.4}, "nearest_atom_to_that_site_now_A": 2.31, "In_to_that_A": 2.31, "over_the_lowest_form_eV": {"r²SCAN": 0.0}}, {"form": "B", "In": {"neighbours_A": {"Cu": [2.61, 2.61, 2.61, 2.61, 2.61, 2.62, 2.62, 2.62, 2.62, 2.62, 2.62, 2.62]}, "next_atom_beyond_those_A": 3.56, "Voronoi_volume_A3": 12.7, "from_the_nearest_Cu_site_A": 0.02, "Bader_charge_e": 0.42}, "emptiest_Cu_site_before_it_was_emptied": {"neighbours_A": {"Cu": [2.53, 2.53, 2.53, 2.53, 2.53, 2.53, 2.53, 2.53, 2.53, 2.53, 2.53, 2.53]}, "next_atom_beyond_those_A": 3.58, "Voronoi_volume_A3": 11.4}, "nearest_atom_to_that_site_now_A": 2.43, "In_to_that_A": 4.36, "over_the_lowest_form_eV": {"r²SCAN": 0.29}}], "lowest_form_over_the_lowest_state_of_In_here_eV": {"r²SCAN": 0.86, "PBEsol": 0.96, "RPBE": 0.76}, "main_hops": [{"hop": 1, "between_forms": ["A", "A"], "atoms_that_move_A": [["In", 2.09]], "In_at_the_top": {"neighbours_A": {"Cu": [2.46, 2.46, 2.46, 2.46, 2.79, 2.79, 2.79, 2.79]}, "next_atom_beyond_those_A": 3.32, "Voronoi_volume_A3": 15.6, "Bader_charge_e": 0.5}, "top_over_its_two_ends_eV": {"r²SCAN": [0.43, 0.43]}, "top_over_the_lowest_form_eV": {"r²SCAN": 0.43}}, {"hop": 2, "between_forms": ["A", "B"], "atoms_that_move_A": [["Cu", 2.42]], "Cu_at_the_top": {"neighbours_A": {"Cu": [2.34, 2.34, 2.34, 2.35]}, "next_atom_beyond_those_A": 2.74, "Voronoi_volume_A3": 14.5, "Bader_charge_e": 0.07}, "top_over_its_two_ends_eV": {"r²SCAN": [0.83, 0.54]}, "top_over_the_lowest_form_eV": {"r²SCAN": 0.83}}], "lowest_route_in_any_direction": {"hops_in_a_repeat": 7, "repeat_A": 2.53, "highest_hop": 2, "migration_barrier_eV": {"r²SCAN": 0.83, "PBEsol": 0.84, "RPBE": 0.71}}}, {"defect": "In as an interstitial, or on a site beside an interstitial Cu atom", "not_calculated": "The learned potential put this defect's forms, and any routes that it found, over 1 eV above another's."}], "at_the_interface": [{"defect": "In on a site", "searched": {"PET-MAD": {"starts": 20, "forms": 4}, "r²SCAN": {"forms": 3}}, "forms": [{"form": "A", "In": {"height_A": -2.86, "neighbours_A": {"Cu": [2.6, 2.6, 2.6, 2.61, 2.61, 2.61, 2.61, 2.61, 2.62, 2.64, 2.64, 2.64]}, "next_atom_beyond_those_A": 3.48, "Voronoi_volume_A3": 12.6, "from_the_nearest_Cu_site_A": 0.01, "Bader_charge_e": 0.43}, "over_the_lowest_form_eV": {"r²SCAN": 0.0}}, {"form": "B", "In": {"height_A": -2.91, "neighbours_A": {"Cu": [2.54, 2.58, 2.58, 2.6, 2.6, 2.61, 2.61, 2.62, 2.62, 2.63, 2.64, 2.65]}, "next_atom_beyond_those_A": 3.55, "Voronoi_volume_A3": 12.5, "from_the_nearest_Cu_site_A": 0.02, "Bader_charge_e": 0.43}, "over_the_lowest_form_eV": {"r²SCAN": 0.06}}], "lowest_form_over_the_lowest_state_of_In_here_eV": {"r²SCAN": 0.05, "PBEsol": 0.0, "RPBE": 0.1}}, {"defect": "In in place of Cu, with one Cu vacancy", "searched": {"PET-MAD": {"starts": 96, "forms": 64, "paths": 81}, "r²SCAN": {"forms": 9, "paths": 11}}, "forms": [{"form": "A", "In": {"height_A": -2.7, "neighbours_A": {"Cu": [2.56, 2.56, 2.56, 2.57, 2.6, 2.61, 2.66, 2.66, 2.71, 2.71, 2.76]}, "next_atom_beyond_those_A": 3.29, "Voronoi_volume_A3": 14.0, "from_the_nearest_Cu_site_A": 0.2, "Bader_charge_e": 0.44}, "emptiest_Cu_site_before_it_was_emptied": {"height_A": -0.81, "neighbours_A": {"N": [2.17, 2.18]}, "next_atom_beyond_those_A": 2.51, "Voronoi_volume_A3": 10.9}, "nearest_atom_to_that_site_now_A": 2.19, "In_to_that_A": 2.31, "over_the_lowest_form_eV": {"r²SCAN": 0.0}}, {"form": "B", "In": {"height_A": -0.87, "neighbours_A": {"N": [2.19, 2.35], "Cu": [2.54, 2.55, 2.56, 2.59, 2.68, 2.69, 2.7, 2.76]}, "next_atom_beyond_those_A": 3.01, "Voronoi_volume_A3": 13.0, "from_the_nearest_Cu_site_A": 0.2, "Bader_charge_e": 0.91}, "emptiest_Cu_site_before_it_was_emptied": {"height_A": -0.81, "neighbours_A": {"N": [2.17, 2.18]}, "next_atom_beyond_those_A": 2.51, "Voronoi_volume_A3": 10.9}, "nearest_atom_to_that_site_now_A": 2.19, "In_to_that_A": 2.33, "over_the_lowest_form_eV": {"r²SCAN": 0.25}}, {"form": "C", "In": {"height_A": -0.87, "neighbours_A": {"N": [2.21, 2.32], "Cu": [2.52, 2.54, 2.55, 2.58, 2.69, 2.72, 2.73, 2.75]}, "next_atom_beyond_those_A": 2.95, "Voronoi_volume_A3": 13.0, "from_the_nearest_Cu_site_A": 0.19, "Bader_charge_e": 0.91}, "emptiest_Cu_site_before_it_was_emptied": {"height_A": -0.81, "neighbours_A": {"N": [2.17, 2.18]}, "next_atom_beyond_those_A": 2.51, "Voronoi_volume_A3": 10.9}, "nearest_atom_to_that_site_now_A": 2.2, "In_to_that_A": 2.36, "over_the_lowest_form_eV": {"r²SCAN": 0.25}}], "lowest_form_over_the_lowest_state_of_In_here_eV": {"r²SCAN": 0.0, "PBEsol": 0.12, "RPBE": 0.0}, "main_hops": [{"hop": 1, "between_forms": ["C", "B"], "atoms_that_move_A": [["In", 2.16]], "In_at_the_top": {"height_A": -1.03, "neighbours_A": {"N": [2.06], "Cu": [2.39, 2.47, 2.55, 2.73, 2.74]}, "next_atom_beyond_those_A": 3.14, "Voronoi_volume_A3": 15.0, "Bader_charge_e": 0.84}, "top_over_its_two_ends_eV": {"r²SCAN": [0.35, 0.35]}, "top_over_the_lowest_form_eV": {"r²SCAN": 0.59}}, {"hop": 2, "between_forms": ["C", "B"], "atoms_that_move_A": [["Cu", 2.65]], "Cu_at_the_top": {"height_A": -0.89, "neighbours_A": {"N": [1.96], "Cu": [2.25, 2.41, 2.61, 2.62], "In": [2.46]}, "next_atom_beyond_those_A": 2.73, "Voronoi_volume_A3": 13.7, "Bader_charge_e": 0.28}, "top_over_its_two_ends_eV": {"r²SCAN": [0.62, 0.62]}, "top_over_the_lowest_form_eV": {"r²SCAN": 0.87}}], "lowest_route_along_[-101]": {"hops_in_a_repeat": 16, "repeat_A": {"[-101]": 2.53, "[1-21]": 4.38}, "highest_hop": 2, "migration_barrier_eV": {"r²SCAN": 0.87, "PBEsol": 0.94, "RPBE": 0.65}}, "lowest_route_along_[1-21]": {"hops_in_a_repeat": 16, "repeat_A": {"[-101]": 2.53, "[1-21]": 4.38}, "highest_hop": 2, "migration_barrier_eV": {"r²SCAN": 0.87, "PBEsol": 0.94, "RPBE": 0.65}}}, {"defect": "In as an interstitial, or on a site beside an interstitial Cu atom", "not_calculated": "The learned potential put this defect's forms, and any routes that it found, over 1 eV above another's."}], "result": {"in the perfect crystal": {"carried_in_r²SCAN_by": "In in place of Cu, with one Cu vacancy", "activation_energy_eV": {"r²SCAN": 1.69, "PBEsol": 1.8, "RPBE": 1.47}}, "along [-101]": {"carried_in_r²SCAN_by": "In in place of Cu, with one Cu vacancy", "activation_energy_eV": {"r²SCAN": 0.87, "PBEsol": 1.07, "RPBE": 0.65}}, "along [1-21]": {"carried_in_r²SCAN_by": "In in place of Cu, with one Cu vacancy", "activation_energy_eV": {"r²SCAN": 0.87, "PBEsol": 1.07, "RPBE": 0.65}}, "segregation_energy_eV_negative_if_bound": {"r²SCAN": -0.03, "PBEsol": -0.03, "RPBE": -0.16}, "easiest_top_over_the_lowest_state_in_the_perfect_crystal_eV": {"r²SCAN": 0.83, "PBEsol": 1.03, "RPBE": 0.49}, "easiest_direction_less_the_perfect_crystal_eV": {"r²SCAN": -0.83, "PBEsol": -0.73, "RPBE": -0.82}, "agreement": "The methods agree on the sign. In r²SCAN, PBEsol and RPBE the activation energy is lower along the interface. They span 0.10 eV, or 12% of the largest.", "with_the_segregation_energy_counted": {"about": "That difference plus the segregation energy is the change in the activation energy of the flux of In, while it's dilute and in equilibrium with the perfect crystal. A strongly bound one soon fills its sites, and then gains less.", "easiest_direction_less_the_perfect_crystal_eV": {"r²SCAN": -0.86, "PBEsol": -0.76, "RPBE": -0.98}, "agreement": "The methods agree on the sign. In r²SCAN, PBEsol and RPBE that flux has a lower activation energy along the interface. They span 0.22 eV, or 22% of the largest."}, "log10_rates": {"about": "The common logarithm of (kT/h) exp(−E/kT), per second, with that activation energy as E. The prefactor is assumed, and entropies and correlation are left out, so it may be off by a few powers of ten.", "at_100_C": {"easiest direction": {"r²SCAN": 1.1, "PBEsol": -1.6, "RPBE": 4.1, "spread": 5.7}, "perfect crystal": {"r²SCAN": -9.9, "PBEsol": -11.4, "RPBE": -7.0, "spread": 4.4}}, "at_400_C": {"easiest direction": {"r²SCAN": 6.6, "PBEsol": 5.1, "RPBE": 8.3, "spread": 3.2}, "perfect crystal": {"r²SCAN": 0.5, "PBEsol": -0.3, "RPBE": 2.1, "spread": 2.4}}}}, "structures": {"of": "In in place of Cu, with one Cu vacancy, at the interface, relaxed in r²SCAN", "cell_A": [[7.5849, 4.3791, 0.0], [-7.5849, 4.3791, 0.0], [0.0, 0.0, 22.9093]], "interface_at_z_A": 11.45, "symbols": "Ti Ti Ti N N N Ti Ti Ti N N N Ti Ti Ti N N N Cu Cu Cu Cu Cu Cu Cu Cu Cu Cu Cu Cu N N N Ti Ti Ti N N N Ti Ti Ti N N N N N N Ti Ti Ti N N N Ti Ti Ti N N N N N N Ti Ti Ti N N N Ti Ti Ti N N N Cu Cu Cu Cu Cu Cu Cu Cu Cu Cu Cu Cu Cu Cu Cu Cu Cu Cu Cu Cu Cu Cu Cu Cu Cu Cu Cu Cu Cu Cu Cu Cu Cu Cu Cu Cu Cu Cu Cu Cu Cu Cu Cu Cu Cu Cu Cu Cu Cu Cu Cu Cu Cu Cu Cu Cu Cu Cu Cu Cu Cu Cu Cu Cu Cu Cu Cu Cu Cu Cu In", "lowest_form_A": [[1.69, 2.92, 18.44], [1.68, 0.01, 18.44], [4.21, 1.46, 18.44], [-0.0, 2.92, 19.38], [5.05, 0.01, 19.52], [2.52, 1.47, 19.52], [-0.84, 7.3, 18.44], [-0.85, 4.39, 18.44], [1.68, 5.84, 18.44], [-2.53, 7.3, 19.38], [2.52, 4.38, 19.52], [-0.0, 5.84, 19.52], [4.22, 7.3, 18.44], [4.21, 4.39, 18.44], [6.73, 5.84, 18.44], [2.52, 7.3, 19.38], [7.58, 4.38, 19.52], [5.05, 5.84, 19.52], [-0.0, 2.92, 21.28], [1.27, 0.71, 21.13], [3.8, 0.76, 21.13], [2.5, 2.93, 21.13], [-2.53, 7.3, 21.28], [-1.26, 5.09, 21.13], [1.27, 5.14, 21.13], [-0.03, 7.31, 21.13], [2.52, 7.3, 21.28], [3.8, 5.09, 21.13], [6.33, 5.14, 21.13], [5.03, 7.31, 21.13], [0.01, 2.91, 12.39], [5.06, -0.01, 12.28], [2.52, 1.42, 12.29], [3.37, -0.0, 13.39], [0.85, 1.46, 13.35], [3.34, 2.92, 13.24], [1.68, -0.0, 14.68], [4.21, 1.47, 14.66], [1.69, 2.92, 14.65], [2.53, 1.47, 15.89], [-0.01, 2.92, 15.89], [5.06, 0.0, 15.9], [0.84, 1.46, 17.12], [3.36, 2.92, 17.12], [3.37, 0.01, 17.12], [-2.53, 7.3, 12.38], [2.52, 4.41, 12.25], [-0.01, 5.84, 12.27], [0.86, 4.39, 13.31], [-1.68, 5.83, 13.35], [0.84, 7.3, 13.34], [-0.84, 4.38, 14.66], [1.68, 5.84, 14.67], [-0.85, 7.3, 14.66], [-0.01, 5.84, 15.89], [-2.54, 7.3, 15.88], [2.53, 4.38, 15.88], [-1.69, 5.84, 17.12], [0.84, 7.3, 17.12], [0.84, 4.38, 17.11], [2.53, 7.3, 12.41], [7.57, 4.38, 12.27], [5.06, 5.84, 12.27], [5.9, 4.39, 13.35], [3.38, 5.84, 13.34], [5.9, 7.3, 13.35], [4.2, 4.38, 14.66], [6.74, 5.84, 14.67], [4.22, 7.3, 14.67], [5.05, 5.85, 15.9], [2.53, 7.3, 15.9], [7.58, 4.38, 15.9], [3.37, 5.84, 17.12], [5.9, 7.3, 17.12], [5.9, 4.38, 17.12], [1.27, 2.19, 0.31], [2.53, 0.02, 0.31], [5.05, 0.01, 0.27], [3.77, 2.2, 0.31], [2.52, 1.48, 2.37], [1.26, 3.67, 2.36], [-1.27, 3.68, 2.36], [-0.0, 1.48, 2.36], [1.26, 0.76, 4.42], [-0.01, 2.95, 4.42], [2.52, 2.95, 4.41], [3.79, 0.76, 4.42], [2.53, 0.02, 6.48], [1.24, 2.24, 6.46], [3.81, 2.24, 6.46], [5.05, 0.03, 6.48], [1.22, 3.77, 8.51], [-0.07, 1.47, 8.56], [-1.27, 3.68, 8.56], [3.8, 0.71, 10.8], [1.22, 0.72, 10.78], [0.04, 2.91, 10.5], [-1.26, 6.57, 0.31], [0.0, 4.4, 0.31], [2.52, 4.39, 0.27], [1.25, 6.58, 0.31], [-0.0, 5.86, 2.37], [-1.26, 8.05, 2.36], [-3.8, 8.05, 2.36], [-2.54, 5.86, 2.36], [-1.28, 5.14, 4.42], [-2.52, 7.33, 4.41], [0.0, 7.33, 4.43], [1.26, 5.14, 4.42], [-0.03, 4.43, 6.47], [-1.26, 6.61, 6.49], [1.26, 6.6, 6.5], [2.52, 4.42, 6.46], [-1.26, 8.05, 8.56], [0.0, 5.87, 8.6], [-2.47, 5.85, 8.55], [-3.76, 8.16, 8.51], [0.0, 7.27, 10.66], [1.29, 5.05, 10.66], [-1.25, 5.12, 10.66], [-2.59, 7.29, 10.49], [3.79, 6.57, 0.31], [5.06, 4.4, 0.31], [7.58, 4.39, 0.27], [6.3, 6.58, 0.31], [5.05, 5.86, 2.38], [3.79, 8.05, 2.36], [1.26, 8.05, 2.36], [2.52, 5.85, 2.36], [3.79, 5.14, 4.42], [2.53, 7.32, 4.42], [5.05, 7.33, 4.43], [6.33, 5.14, 4.42], [5.08, 4.43, 6.47], [3.79, 6.6, 6.5], [6.31, 6.61, 6.49], [7.59, 4.41, 6.48], [3.83, 8.03, 8.58], [5.05, 5.88, 8.61], [2.52, 5.87, 8.56], [1.23, 8.03, 8.57], [5.09, 7.28, 10.67], [6.27, 5.08, 10.66], [3.74, 5.07, 10.68], [2.53, 7.29, 10.52], [2.53, 1.59, 8.76]], "top_of_the_easiest_route_A": [[1.69, 2.92, 18.44], [1.68, 0.01, 18.44], [4.21, 1.46, 18.44], [-0.0, 2.92, 19.38], [5.05, 0.01, 19.52], [2.52, 1.47, 19.52], [-0.84, 7.3, 18.44], [-0.85, 4.39, 18.44], [1.68, 5.84, 18.44], [-2.53, 7.3, 19.38], [2.52, 4.38, 19.52], [-0.0, 5.84, 19.52], [4.22, 7.3, 18.44], [4.21, 4.39, 18.44], [6.73, 5.84, 18.44], [2.52, 7.3, 19.38], [7.58, 4.38, 19.52], [5.05, 5.84, 19.52], [-0.0, 2.92, 21.28], [1.27, 0.71, 21.13], [3.8, 0.76, 21.13], [2.5, 2.93, 21.13], [-2.53, 7.3, 21.28], [-1.26, 5.09, 21.13], [1.27, 5.14, 21.13], [-0.03, 7.31, 21.13], [2.52, 7.3, 21.28], [3.8, 5.09, 21.13], [6.33, 5.14, 21.13], [5.03, 7.31, 21.13], [0.01, 2.9, 12.37], [5.08, -0.01, 12.27], [2.53, 1.47, 12.3], [3.38, -0.0, 13.29], [0.83, 1.44, 13.31], [3.37, 2.9, 13.44], [1.68, -0.0, 14.66], [4.21, 1.44, 14.67], [1.67, 2.91, 14.68], [2.52, 1.45, 15.9], [0.0, 2.91, 15.89], [5.05, 0.0, 15.89], [0.84, 1.46, 17.12], [3.36, 2.92, 17.12], [3.37, -0.0, 17.12], [-2.56, 7.28, 12.38], [2.52, 4.37, 12.34], [-0.01, 5.82, 12.28], [0.83, 4.38, 13.36], [-1.7, 5.82, 13.33], [0.82, 7.29, 13.34], [-0.85, 4.37, 14.67], [1.68, 5.83, 14.67], [-0.85, 7.29, 14.67], [-0.0, 5.84, 15.9], [-2.53, 7.3, 15.9], [2.52, 4.38, 15.91], [-1.69, 5.84, 17.12], [0.84, 7.3, 17.12], [0.84, 4.38, 17.12], [2.52, 7.29, 12.38], [7.56, 4.36, 12.28], [5.04, 5.83, 12.29], [5.88, 4.36, 13.33], [3.36, 5.83, 13.35], [5.89, 7.29, 13.34], [4.21, 4.38, 14.68], [6.73, 5.83, 14.66], [4.21, 7.3, 14.66], [5.05, 5.83, 15.89], [2.52, 7.3, 15.88], [7.58, 4.38, 15.89], [3.37, 5.84, 17.12], [5.89, 7.3, 17.12], [5.9, 4.38, 17.12], [1.27, 2.21, 0.3], [2.54, 0.04, 0.31], [5.06, 0.03, 0.26], [3.78, 2.22, 0.31], [2.54, 1.51, 2.36], [1.28, 3.7, 2.34], [-1.26, 3.71, 2.35], [0.01, 1.51, 2.35], [1.29, 0.8, 4.4], [0.01, 3.0, 4.39], [2.55, 3.0, 4.38], [3.81, 0.8, 4.4], [2.56, 0.07, 6.44], [1.28, 2.3, 6.42], [3.84, 2.3, 6.42], [5.06, 0.1, 6.48], [1.22, 3.79, 8.46], [2.56, 1.58, 8.37], [0.06, 1.56, 8.54], [-1.28, 3.81, 8.54], [2.54, 0.57, 10.56], [-0.08, 3.05, 10.47], [-1.25, 6.59, 0.31], [0.01, 4.42, 0.3], [2.53, 4.41, 0.26], [1.25, 6.6, 0.31], [0.01, 5.89, 2.37], [-1.24, 8.09, 2.35], [-3.78, 8.09, 2.34], [-2.52, 5.89, 2.35], [-1.26, 5.19, 4.42], [-2.5, 7.38, 4.39], [0.02, 7.37, 4.42], [1.28, 5.18, 4.41], [-0.0, 4.5, 6.46], [-1.24, 6.68, 6.49], [1.28, 6.65, 6.5], [2.56, 4.46, 6.44], [-1.17, 8.18, 8.54], [-0.0, 5.99, 8.6], [-2.52, 5.95, 8.54], [-3.67, 8.18, 8.45], [0.14, 7.51, 10.64], [1.11, 5.2, 10.65], [-1.35, 5.28, 10.66], [-2.38, 7.45, 10.48], [3.8, 6.58, 0.31], [5.07, 4.42, 0.3], [7.59, 4.41, 0.26], [6.31, 6.6, 0.31], [5.07, 5.89, 2.37], [3.8, 8.08, 2.36], [1.27, 8.08, 2.36], [2.54, 5.88, 2.35], [3.82, 5.18, 4.41], [2.55, 7.36, 4.42], [5.07, 7.37, 4.43], [6.36, 5.19, 4.41], [5.12, 4.5, 6.45], [3.83, 6.65, 6.5], [6.36, 6.68, 6.48], [7.64, 4.48, 6.48], [3.79, 8.15, 8.59], [5.15, 6.01, 8.6], [2.56, 5.87, 8.5], [1.34, 8.15, 8.57], [5.02, 7.54, 10.65], [6.5, 5.24, 10.69], [4.04, 5.25, 10.61], [2.56, 7.08, 10.49], [2.59, 3.03, 10.55]]}, "run_times": ["search for forms and paths on the learned potential PET-MAD, 13 runs (107 to 147 atoms): 1 to 5,518 s each on 8 vCPUs (AMD EPYC, Intel Xeon).", "search for forms and paths on the learned potential PET-MAD, 2 runs (146 to 148 atoms): 659 to 2,906 s each on 16 vCPUs (Intel Xeon).", "force constants on the learned potential PET-MAD, from which DFT's optimiser starts, 8 runs (146 to 147 atoms): 73 to 283 s each on 8 vCPUs (AMD EPYC, Intel Xeon).", "r²SCAN relaxations of forms, paths and saddles in the DFT code, 9 runs (146 to 147 atoms): 21 to 105 s each on one H100.", "r²SCAN single point, with a search for lower electronic states, in the DFT code, 14 runs (107 to 147 atoms): 36 to 59 s each on one H100.", "PBEsol stresses of the perfect crystal, for its lattice, in the DFT code (1 atoms): 4 s on 16 vCPUs (AMD EPYC).", "PBEsol single point, with a search for lower electronic states, in the DFT code, 9 runs (107 to 147 atoms): 22 to 39 s each on one H100.", "RPBE stresses of the perfect crystal, for its lattice, in the DFT code (1 atoms): 5 s on 16 vCPUs (AMD EPYC).", "RPBE single point, with a search for lower electronic states, in the DFT code, 9 runs (107 to 147 atoms): 24 to 43 s each on one H100.", "r²SCAN relaxations of forms, paths and saddles in the DFT code, 5 runs (107 to 108 atoms): 177 to 550 s each on 8 vCPUs (AMD EPYC, AMD EPYC 9755, Intel Xeon)."]}